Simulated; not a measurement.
{"property": "how strain changes a point defect's energies", "host": "4H-SiC", "formula": "SiC", "defect": "Be on a site of Si paired with an interstitial O", "symbol": "Be_Si–O_i", "method": "Plane-wave PAW DFT, in a supercell of 400 sites with one k-point at Γ, Gaussian smearing of 0.01 eV and no symmetry, at 0 K and without vibrations, dispersion or spin–orbit coupling. Each charge starts from its own lowest site, structure and spin, which a search of many sites, rebonded shapes and random moves had found in r²SCAN and HSE06, without strain and with an older build. HSE06 relaxed the atoms to 0.005 eV/Å without strain, and to 0.01 at each strain of the series. DD-r²SCAN, r²SCAN and HSEsol each moved the atoms again, without strain. Each method has its own lattice and elastic constants, and its cutoff's middle is 510 eV in HSE06, 570 eV in DD-r²SCAN, 570 eV in r²SCAN and 570 eV in HSEsol. DD-r²SCAN is a dielectric-dependent global hybrid on r²SCAN, whose 15.1% of exact exchange is the inverse of r²SCAN's optical permittivity. G₀W₀ gives only the slope of the host's gap, on r²SCAN's orbitals and lattice and among 6×6×2 k-points. Each relaxed cell was searched for lower electronic states, with an open shell's net spin held. A strained one starts from the unstrained structure and magnetic order, so another form may come lower under strain. Dipoles come from the stress less the perfect supercell's, averaged over the defect's own symmetry. Charged formation energies have Kumagai and Oba's correction, with r²SCAN's static permittivity and its slope in the strain. Their dipoles take the band edge's own slope, in place of the program's estimated offset.", "known_error": "Against measurements, and as a share of their mean size, HSE06 missed the volumes of 12 dopants in Si, Ge, GaAs and diamond by 20% on average, the pressure shifts of 16 levels in Si, Ge, GaAs and InP by 19%, and the traceless dipoles of 6 defects in Si and diamond by 26%, with every clear sign right. Most of those levels' shifts are largely the band's own. No other host was checked, and so no oxide or nitride.", "definitions": "Strain and stress are positive in tension. The conventional cell's a lies along x and its b in the plane of x and y, and tensors are listed as xx, yy, zz, yz, xz and xy. The elastic dipole is minus the formation energy's slope in the strain, with the atoms' chemical potentials fixed. The relaxation volume is that energy's slope in the pressure, where 1 Å³ is 6.24 meV/GPa. It's the crystal's change of volume at a fixed number of sites. An atom's listed neighbours are only its nearest, and may leave out bonds that are over about a tenth longer. A charged defect's values depend on where its electrons go, and have the Fermi level tied to the valence band's top unless they name the conduction band. Where a strain splits either edge, dipoles and slopes take its mean, while the series takes the highest valence state and the lowest conduction one. Under biaxial strain the crystal is a film on the named plane with a free face, and under uniaxial stress a bar along the named direction with free sides, both by linear elasticity. Slopes are for the printed orientation under each equivalent plane or direction. The series takes at each sign the one that lowers the energy most, as if the defect could turn. Each charge is oriented and turned by itself, so the difference of two charges' printed slopes needn't be a level's. The values hold only for the printed form and its copies under the host's symmetry. Any form on an unlike site or along an unlike bond (basal instead of along c, or the reverse) wasn't strained, though it can lie close in energy and have slopes of the other sign.", "notes": ["DD-r²SCAN has no value for the charge 0, since an atom moved 0.37 Å from HSE06's structure."], "host_crystal": {"space_group": "P6_3mc", "a_b_c_Å": {"HSE06": [3.073, 3.073, 10.056], "DD-r²SCAN": [3.069, 3.069, 10.048], "r²SCAN": [3.078, 3.078, 10.077], "HSEsol": [3.062, 3.062, 10.021]}, "volume_per_atom_Å3": {"HSE06": 10.28, "DD-r²SCAN": 10.25, "r²SCAN": 10.33, "HSEsol": 10.17}, "bulk_modulus_GPa": {"HSE06": 232, "DD-r²SCAN": 235, "r²SCAN": 227, "HSEsol": 238}, "elastic_constants_in_HSE06_GPa": {"C11": 528, "C12": 115, "C13": 57, "C33": 577, "C44": 171, "C66": 207}, "band_gap_eV": {"HSE06": 3.15, "DD-r²SCAN": 3.51, "r²SCAN": 2.61, "HSEsol": 3.09}, "gap_under_pressure_meV_per_GPa": {"HSE06": 2.3, "DD-r²SCAN": 3.0, "r²SCAN": 2.3, "HSEsol": 2.3, "G₀W₀": 4.4}, "dipole_to_add_per_unit_charge_for_the_conduction_band_in_HSE06_eV": [-2.6, -2.6, 6.8, 0.0, 0.0, 0.0]}, "states": [{"charge": 0, "net_spin_μB": 0, "structure_in_HSE06": {"point_group_within_0.1_Å": "m", "in_words": "One Be has 1 O at 1.50 Å and 2 C at 1.71 Å, and lies 0.66 Å from a site of Si, which in the perfect crystal has 4 neighbours at a mean 1.89 Å. One O lies between the sites, with 1 Be at 1.50 Å and 2 C at 1.54 Å.", "nearest_atoms_Å": ["Be 0.00 -0.56 0.50", "O 0.00 0.56 -0.50", "C 1.46 1.05 -0.61", "C -1.46 1.05 -0.61", "C 0.00 -1.97 -0.47", "C 0.00 -0.08 2.14"]}, "Bader_charges_and_volumes_in_HSE06": "Be +1.68 e and 1.6 Å³; O -1.21 e and 9.4 Å³; the perfect host's C -2.87 e and 16.3 Å³; the perfect host's Si +2.87 e and 4.3 Å³", "elastic_dipole_eV": {"HSE06": [-8.2, 17.4, 11.0, -4.8, 0.0, 0.0], "r²SCAN": [-6.9, 17.4, 10.9, -4.8, 0.0, 0.0], "HSEsol": [-8.5, 17.2, 10.9, -4.6, 0.0, 0.0]}, "relaxation_volume_Å3": {"HSE06": 4.7, "r²SCAN": 5.1, "HSEsol": 4.4}, "slopes_of_the_formation_energy": {"meV_per_%_of_biaxial_strain": {"(0 0 1)": {"HSE06": -70, "r²SCAN": -86, "HSEsol": -65}}, "meV_per_%_of_strain_under_uniaxial_stress": {"[1 0 0]": {"HSE06": 127, "r²SCAN": 112, "HSEsol": 131}, "[1 1 0], [0 1 0]": {"HSE06": -105, "r²SCAN": -107, "HSEsol": -103}}}}, {"charge": -1, "net_spin_μB": 1, "structure_in_HSE06": {"point_group_within_0.04_Å": "m", "in_words": "One Be has 1 O at 1.77 Å and 3 C at 1.81 to 1.92 Å, and lies 0.27 Å from a site of Si, which in the perfect crystal has 4 neighbours at a mean 1.88 Å. One O lies between the sites, with 1 C at 1.35 Å, 1 Si at 1.67 Å and 1 Be at 1.77 Å. One C has 1 O at 1.35 Å and 2 Si at 1.81 Å, and lies 0.51 Å from a site of C, which in the perfect crystal has 4 neighbours at a mean 1.88 Å. The largest moments, in μB, are 0.52 on C and 0.11 on O.", "nearest_atoms_Å": ["Be -1.11 -0.64 0.46", "C 1.02 0.59 0.18", "O 0.09 0.05 -0.64", "Si 0.54 0.31 -2.23", "Si 2.37 -0.53 0.62", "Si 0.72 2.31 0.62", "C -2.48 0.38 -0.14", "C -0.91 -2.34 -0.14", "C -0.84 -0.49 2.35"]}, "Bader_charges_and_volumes_in_HSE06": "Be +1.68 e and 1.8 Å³; O -1.52 e and 10.3 Å³; C -0.93 e and 11.4 Å³", "elastic_dipole_eV": {"HSE06": [13.3, 7.4, 15.0, 4.7, 8.2, 5.1], "DD-r²SCAN": [13.7, 7.6, 15.7, 4.9, 8.5, 5.2], "r²SCAN": [13.2, 7.2, 15.2, 4.8, 8.3, 5.2], "HSEsol": [13.2, 7.3, 14.9, 4.8, 8.3, 5.1]}, "relaxation_volume_Å3": {"HSE06": 8.2, "DD-r²SCAN": 8.4, "r²SCAN": 8.4, "HSEsol": 8.0}, "relaxation_volume_with_the_Fermi_level_at_the_conduction_band_Å3": {"HSE06": 7.9, "DD-r²SCAN": 7.9, "r²SCAN": 8.0, "HSEsol": 7.6}, "slopes_of_the_formation_energy": {"meV_per_%_of_biaxial_strain": {"(0 0 1)": {"HSE06": -177, "DD-r²SCAN": -184, "r²SCAN": -176, "HSEsol": -174}}, "meV_per_%_of_strain_under_uniaxial_stress": {"[1 0 0], [1 1 0]": {"HSE06": -106, "DD-r²SCAN": -110, "r²SCAN": -106, "HSEsol": -105}, "[0 1 0]": {"HSE06": 2, "DD-r²SCAN": -1, "r²SCAN": 1, "HSEsol": 4}}}}, {"charge": -2, "net_spin_μB": 0, "structure_in_HSE06": {"point_group_within_0.1_Å": "m", "in_words": "One Be has 1 O at 1.53 Å and 3 C at 1.86 Å, and lies 0.37 Å from a site of Si, which in the perfect crystal has 4 neighbours at a mean 1.89 Å. One O lies between the sites, with 1 C at 1.41 Å, 1 Be at 1.53 Å and 1 Si at 1.81 Å. The host's other largest moves are C by 0.42 Å.", "nearest_atoms_Å": ["Be 0.00 0.26 -0.72", "O 0.00 -0.26 0.72", "C 0.00 0.46 1.93", "Si 0.00 -1.38 2.14", "C 0.00 -1.55 -1.16", "C -1.55 1.25 -1.03", "C 1.55 1.25 -1.03"]}, "Bader_charges_and_volumes_in_HSE06": "Be +1.67 e and 1.7 Å³; O -1.44 e and 10.0 Å³", "elastic_dipole_eV": {"HSE06": [0.6, 6.0, 26.6, 3.6, 0.0, 0.0], "DD-r²SCAN": [0.8, 6.5, 27.2, 4.0, 0.0, 0.0], "r²SCAN": [0.3, 6.0, 26.6, 3.8, 0.0, 0.0], "HSEsol": [0.5, 6.0, 26.6, 3.6, 0.0, 0.0]}, "relaxation_volume_Å3": {"HSE06": 7.7, "DD-r²SCAN": 7.9, "r²SCAN": 7.8, "HSEsol": 7.5}, "relaxation_volume_with_the_Fermi_level_at_the_conduction_band_Å3": {"HSE06": 7.0, "DD-r²SCAN": 6.9, "r²SCAN": 7.1, "HSEsol": 6.7}, "slopes_of_the_formation_energy": {"meV_per_%_of_biaxial_strain": {"(0 0 1)": {"HSE06": -13, "DD-r²SCAN": -23, "r²SCAN": -16, "HSEsol": -9}}, "meV_per_%_of_strain_under_uniaxial_stress": {"[1 0 0]": {"HSE06": 28, "DD-r²SCAN": 25, "r²SCAN": 28, "HSEsol": 30}, "[1 1 0], [0 1 0]": {"HSE06": -21, "DD-r²SCAN": -27, "r²SCAN": -24, "HSEsol": -20}}}}], "levels": [{"transition": "(0/-1)", "notes": ["These charges' lowest forms are different centres, on unlike sites. So this level and its shifts hold only if the defect can move from one to the other."], "above_the_valence_band_eV": {"HSE06": 1.41, "r²SCAN": 0.86, "HSEsol": 1.47}, "growth_of_its_distance_from_the_valence_band_meV_per_GPa": {"HSE06": 22, "r²SCAN": 21, "HSEsol": 22}, "growth_of_its_distance_from_the_conduction_band_meV_per_GPa": {"HSE06": -20, "r²SCAN": -19, "HSEsol": -20}}, {"transition": "(-1/-2)", "notes": ["These charges' lowest forms are different centres, on unlike sites. So this level and its shifts hold only if the defect can move from one to the other."], "above_the_valence_band_eV": {"HSE06": 1.85, "DD-r²SCAN": 2.06, "r²SCAN": 1.49, "HSEsol": 1.81}, "growth_of_its_distance_from_the_valence_band_meV_per_GPa": {"HSE06": -3, "DD-r²SCAN": -3, "r²SCAN": -4, "HSEsol": -3}, "growth_of_its_distance_from_the_conduction_band_meV_per_GPa": {"HSE06": 6, "DD-r²SCAN": 6, "r²SCAN": 6, "HSEsol": 5}}], "agreement_of_the_methods": "Each of the defect's volumes and slopes has 3 to 4 methods. Of the 16 that aren't close to zero, they agree on every sign, and their range is a median 7% of the largest size. They agree on the order of the charges' volumes.", "series_in_HSE06": {"hydrostatic_pressure": {"volume_change_%": [-1.5, 0.0, 1.5], "pressure_GPa": [3.6, 0.0, -3.38], "band_gap_eV": [3.153, 3.146, 3.138], "charge_0": {"change_in_formation_energy_meV": [101, 0, -101], "mean_distance_from_Be_to_its_1_nearest_O_Å": [1.493, 1.496, 1.499], "mean_distance_from_O_to_its_1_nearest_Be_Å": [1.493, 1.496, 1.499]}, "charge_-1": {"change_in_formation_energy_meV": [179, 0, -178], "mean_distance_from_Be_to_its_1_nearest_O_Å": [1.75, 1.766, 1.784], "mean_distance_from_O_to_its_1_nearest_C_Å": [1.348, 1.351, 1.353]}, "charge_-2": {"change_in_formation_energy_meV": [167, 0, -168], "mean_distance_from_Be_to_its_1_nearest_O_Å": [1.527, 1.531, 1.535], "mean_distance_from_O_to_its_1_nearest_C_Å": [1.406, 1.409, 1.412]}, "(0/-1)_between_different_centres_above_the_valence_band_eV": [1.486, 1.408, 1.331], "(-1/-2)_between_different_centres_above_the_valence_band_eV": [1.843, 1.855, 1.866]}, "biaxial_strain_on_(0 0 1)": {"strain_%": [-2.0, -1.0, 0.0, 1.0, 2.0], "stress_GPa": [-13.7, -6.58, 0.0, 6.06, 11.62], "volume_change_per_unit_strain": 1.8, "band_gap_eV": [2.986, 3.073, 3.146, 3.145, 3.042], "rise_of_the_valence_top_beyond_its_mean_slope_meV": [13, 3, 0, 64, 161], "charge_0": {"change_in_formation_energy_meV": [129, 68, 0, -73, -152], "mean_distance_from_Be_to_its_1_nearest_O_Å": [1.488, 1.492, 1.496, 1.5, 1.504], "mean_distance_from_O_to_its_1_nearest_Be_Å": [1.488, 1.492, 1.496, 1.5, 1.504]}, "charge_-1": {"change_in_formation_energy_meV": [304, 167, 0, -245, -530], "mean_distance_from_Be_to_its_1_nearest_O_Å": [1.803, 1.775, 1.766, 1.766, 1.769], "mean_distance_from_O_to_its_1_nearest_C_Å": [1.34, 1.346, 1.351, 1.355, 1.36]}, "charge_-2": {"change_in_formation_energy_meV": [-36, -2, 0, -148, -378], "mean_distance_from_Be_to_its_1_nearest_O_Å": [1.526, 1.529, 1.531, 1.533, 1.534], "mean_distance_from_O_to_its_1_nearest_C_Å": [1.401, 1.405, 1.409, 1.413, 1.416]}, "(0/-1)_between_different_centres_above_the_valence_band_eV": [1.583, 1.507, 1.408, 1.236, 1.03], "(-1/-2)_between_different_centres_above_the_valence_band_eV": [1.514, 1.686, 1.855, 1.952, 2.007], "notes": ["At -2%, the two levels of the charge -1 are in reverse order, so these forms give it no stable range there, though another of its centres might."]}, "uniaxial_stress_along_[1 0 0]_unless_another_is_named": {"strain_%": [-1.0, 0.0, 1.0], "stress_GPa": [-5.12, 0.0, 4.87], "volume_change_per_unit_strain": 0.71, "band_gap_eV": [3.04, 3.146, 3.069], "rise_of_the_valence_top_beyond_its_mean_slope_meV": [55, 0, 50], "charge_0": {"direction": ["[1 0 0]", null, "[1 1 0]"], "change_in_formation_energy_meV": [-130, 0, -109], "mean_distance_from_Be_to_its_1_nearest_O_Å": [1.496, 1.496, 1.498], "mean_distance_from_O_to_its_1_nearest_Be_Å": [1.496, 1.496, 1.498]}, "charge_-1": {"direction": ["[0 1 0]", null, "[1 0 0]"], "change_in_formation_energy_meV": [-59, 0, -158], "mean_distance_from_Be_to_its_1_nearest_O_Å": [1.772, 1.766, 1.769], "mean_distance_from_O_to_its_1_nearest_C_Å": [1.349, 1.351, 1.352]}, "charge_-2": {"direction": ["[1 0 0]", null, "[1 1 0]"], "change_in_formation_energy_meV": [-141, 0, -125], "mean_distance_from_Be_to_its_1_nearest_O_Å": [1.532, 1.531, 1.533], "mean_distance_from_O_to_its_1_nearest_C_Å": [1.408, 1.409, 1.411]}, "(0/-1)_between_different_centres_above_the_valence_band_eV": [1.479, 1.408, 1.358], "(-1/-2)_between_different_centres_above_the_valence_band_eV": [1.773, 1.855, 1.888]}}, "run_times": ["HSE06 relaxation and search for lower states of the perfect supercell, in the DFT code (400 atoms): 40 s on one H200.", "HSE06 relaxation and search for lower states, in the DFT code, 3 runs (401 atoms): 48 to 55 s each on one H100.", "HSE06 relaxations and searches for lower states under strain of the perfect supercell, in the DFT code, 3 runs (400 atoms): 72 to 78 s each on one H200.", "HSE06 relaxations and searches for lower states under strain of the perfect supercell, in the DFT code, 2 runs (400 atoms): 73 to 140 s each on one H100.", "HSE06 relaxations and searches for lower states under strain, in the DFT code, 3 runs (401 atoms): 297 to 321 s each on one H100.", "DD-r²SCAN relaxation and search for lower states of the perfect supercell, in the DFT code (400 atoms): 55 s on one H200.", "DD-r²SCAN relaxation and search for lower states, in the DFT code, 3 runs (401 atoms): 59 to 69 s each on one H100.", "r²SCAN relaxation and search for lower states of the perfect supercell, in the DFT code (400 atoms): 135 s on 16 vCPUs (AMD EPYC).", "r²SCAN relaxation and search for lower states, in the DFT code, 3 runs (401 atoms): 250 to 403 s each on 16 vCPUs (AMD EPYC 9755, Intel Xeon 6975P-C).", "HSEsol relaxation and search for lower states of the perfect supercell, in the DFT code (400 atoms): 53 s on one H100.", "HSEsol relaxation and search for lower states, in the DFT code, 3 runs (401 atoms): 65 to 80 s each on one H100."]}